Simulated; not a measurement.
{"formula": "YBiSiO5", "space_group": "Pbca", "property": "elastic stiffness", "method": {"name": "r²SCAN, from the stresses under strains of about 1% with the atoms relaxed, at 0 K", "program": "dft", "known_error": "In our tests of r²SCAN on semiconductors and insulators without moments, the bulk modulus was typically 6% from the measured one (167 crystals), and the shear modulus 4%, mostly too high (57)."}, "notes": ["The constants are the independent ones, in Voigt's notation, with x along a and y in the plane of a and b.", "The first three moduli are a polycrystal's, as Hill's means of Reuss's and Voigt's bounds, and they give the sound speeds and the Debye temperature. The hydrostatic bulk modulus is a single crystal's, in the limit of zero pressure. The minimum conductivity is Cahill's estimate of what vibrations alone would carry in the same solid fully disordered, at high temperature, and isn't the crystal's.", "An elastically stable crystal can still have unstable vibrations.", "The values leave out spin–orbit coupling.", "The remaining notes are on the crystal's structure and ground state.", "With spin–orbit coupling a gap in r²SCAN is usually too narrow, so it needn't be nearer the real one than the gap without."], "caution": "The crystal's structure or ground state is in some doubt; see the notes after the results.", "values": {"bulk_modulus_GPa": 119, "shear_modulus_GPa": 62.7, "young_modulus_GPa": 160, "poisson_ratio": 0.28, "elastically_stable": true, "elastic_constants_GPa": {"C11": 198, "C12": 75.5, "C13": 79.4, "C22": 187, "C23": 96.6, "C33": 181, "C44": 82.2, "C55": 65.7, "C66": 67.1}, "density_g_per_cm3": 6.31, "hydrostatic_bulk_modulus_GPa": 119, "bulk_modulus_bounds_GPa": [119, 119], "shear_modulus_bounds_GPa": [61.3, 64.0], "universal_anisotropy_index": 0.22, "bulk_over_shear_modulus": 1.9, "young_moduli_along_x_y_z_GPa": [155, 129, 122], "linear_compressibilities_along_x_y_z_per_TPa": [2.88, 2.74, 2.8], "longitudinal_sound_speed_km_per_s": 5.66, "transverse_sound_speed_km_per_s": 3.15, "mean_sound_speed_km_per_s": 3.51, "debye_temperature_K": 440, "minimum_lattice_thermal_conductivity_W_per_m_K": 1.2}, "structure": {"cell": {"a": 5.253, "b": 14.892, "c": 10.925}, "sites": [["Y", "8c", 0.0097, 0.0505, 0.1411], ["Bi", "8c", 0.0426, 0.7399, 0.1455], ["Si", "8c", 0.009, 0.0986, 0.5942], ["O", "8c", 0.0538, 0.1949, 0.6667], ["O", "8c", 0.1226, 0.5246, 0.817], ["O", "8c", 0.1806, 0.6229, 0.0208], ["O", "8c", 0.2092, 0.5685, 0.5436], ["O", "8c", 0.247, 0.1513, 0.2631]], "relaxed_in": "r²SCAN", "starting_structure": "a guess, made by putting other elements into another crystal's structure, and relaxing or resizing it with learned potentials"}, "ground_state": {"method": "r²SCAN", "program": "dft", "energy_above_hull_meV_per_atom": 0, "magnetic_order": "none"}, "notes_on_the_results": {"notes": ["The remaining notes are on the crystal's structure and ground state.", "The ground state's band edges weren't searched for again with spin–orbit coupling, so its gap with that may be too wide.", "Without spin–orbit coupling, a wide gap in r²SCAN of an oxide of Bi is typically within about 10% of the measured edge of absorption."]}, "run_times": {"this_property": ["r²SCAN relaxation in a fixed cell for the elastic constants, 7 runs (64 atoms, 30 k-points): from 64 s (5 steps) to 1.9 min (3 steps) on 16 vCPUs (Intel Xeon), summing to 9.8 min."]}}